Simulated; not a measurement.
{"material": "Fm-3m GeTe(100) on I4/mmm RbAgO(110)", "family": "junctions of semiconductors and insulators", "design": {"substrate": "RbAgO", "film": "GeTe Fm-3m", "fit": 1}, "method": "One abrupt interface between two stoichiometric slabs in vacuum, at 0 K, with the film strained to the substrate. Indices are on the axes of each space group's standard setting. Each crystal was relaxed beforehand in r²SCAN+rVV10 in VASP. The learned potential PET-MAD ranked its faces and endings, and with D3 chose the arrangement, and but for magnetic metals and some other magnets set the film's thinning and inner displacements and each slab's far face, which DFT holds as they are. r²SCAN+rVV10 in our DFT code (PAW, 480 eV, dipole correction) relaxed up to 6 Å on each side of the interface, and the same atoms of each slab alone, for up to three pairs of endings. The values are those of the pair with the highest work of separation less the cost of its two cuts, which is the potential's less what the bare slabs gain in DFT. Band edges are those of the unstrained bulk crystals in HSE06, plus any spin–orbit shift from r²SCAN in VASP, lined up by the atoms' potentials in each slab's middle, and followed to the interface along any field there.", "check_against_measurements": {"summary": "The valence offsets were compared with published measurements on 103 pairs, whatever face was measured, and the conduction offsets on 40, many of them derived from measured gaps. They were 0.91 and 0.93 eV off (root mean square). Half of the valence offsets were within 0.38 eV, but 19 missed by over 1 eV, and the worst by 3.9 eV. Sorted afterwards, those with a face that is said to be made neutral by a partly filled plane, or with a warning of a field, did no better than predicting no change, and those with a gap of over 6 eV were about 1.2 eV off. The work and the dipole are unchecked. About a fifth of the library was added after this comparison: most of its magnets, ordered alloys and semimetals, every crystal of over 24 atoms, and those with Pr, Nd or a noble gas.", "properties": {"valence offset": {"bar": "missed, with a mean error in a change of 0.92 eV, against a bar of 0.35 and 1.76 for predicting no change", "least_change_taken_as_resolved": "0.95 eV"}, "conduction offset": {"bar": "missed, with a mean error in a change of 0.70 eV, against a bar of 0.35 and 1.42 for predicting no change", "least_change_taken_as_resolved": "0.95 eV"}}}, "known_limit": "Our DFT code often warns that a k-mesh, which is shifted off Γ, lacks the crystal's symmetry. For 107 bulk crystals with that warning, the HSE06 gaps were within 0.1 eV of VASP's. Its effect on the slabs is untested.", "warnings": ["Spin–orbit coupling may close or invert GeTe's gap, which these edges don't allow for, so they may be out by a few tenths of an eV.", "Nothing tests how far the two crystals would react in time, or whether this interface could be grown. Other faces, endings or oxygen contents can give very different values."], "substrate": {"formula": "RbAgO", "space_group": "I4/mmm", "lattice_lengths_A": [9.968, 9.968, 5.746], "face": "(110)", "cells_in_the_ending": 1, "outer_planes_before_relaxing": "Rb₂AgO₂, Ag₂ at 2.2 Å", "on_the_relaxed_bare_face": "each element's outermost atom lies at a depth of 0.0 Å for Rb, 0.2 Å for Ag and 0.3 Å for O", "hse06_gap_eV": 2.88, "r2scan_rvv10_gap_without_spin_orbit_coupling_eV": 1.83, "spin_orbit_coupling_included": true, "bare_ionisation_energy_eV": 4.04, "bare_electron_affinity_eV": 1.16}, "film": {"formula": "GeTe", "space_group": "Fm-3m", "lattice_lengths_A": [5.945, 5.945, 5.945], "face": "(100)", "cells_in_the_ending": 1, "outer_planes_before_relaxing": "GeTe, GeTe at 3.0 Å", "on_the_relaxed_bare_face": "each element's outermost atom lies at a depth of 0.0 Å for Te and 0.2 Å for Ge", "note": "The lattice lengths are the unstrained crystal's, and the bare levels the strained film's.", "hse06_gap_eV": 0.28, "r2scan_rvv10_gap_without_spin_orbit_coupling_eV": 0.12, "spin_orbit_coupling_included": true, "bare_ionisation_energy_eV": 4.28, "bare_electron_affinity_eV": 4.0}, "fit": "7 cells of GeTe(100) on 3 of RbAgO(110), with [001] along [001], in 121.5 Å² and 220 atoms; the film is strained by +1.6% and −3.4% in the plane and +0.7% along its normal", "values": {"valence_offset_eV": 1.11, "conduction_offset_eV": -1.49, "work_of_separation_J_per_m2": 0.39, "shortest_distance_across_A": 2.62, "interface_dipole_eV": 1.35, "alignment": "straddling (type I), with the lower conduction edge in GeTe and the higher valence edge in GeTe"}, "standard_errors": {}, "definitions": {"valence_offset_eV": "The film's valence edge less the substrate's.", "conduction_offset_eV": "The film's conduction edge less the substrate's.", "work_of_separation_J_per_m2": "The energy to part the interface into two relaxed slabs, with the film still strained.", "shortest_distance_across_A": "The shortest distance between an atom of the substrate and one of the film.", "interface_dipole_eV": "How far joining raises the film's levels against the substrate's, from where a common vacuum level puts them."}, "search": ["the learned potential PET-MAD, with D3's dispersion, relaxed 32 placings, and has a work of separation of 0.43 J/m² for this one", "RbAgO ends, before relaxing and in one cell of its face, in Rb₂AgO₂, Ag₂ at 2.2 Å", "GeTe ends, before relaxing and in one cell of its face, in GeTe, GeTe at 3.0 Å"], "other_endings": [], "bonding": "shortest distance across 2.62 Å (Ge–Ag, the film's atom first); contacts within 1.17 times their covalent radii and 0.7 Å of both atoms' shortest: Ge–Ag 0.8 per nm² at 2.62 Å, Te–Rb 8.2 per nm² at 3.57–4.11 Å, Ge–Rb 5.8 per nm² at 3.60–3.89 Å", "structure": {"cell_A": [[5.746, 0.0, 0.0], [-2.873, 21.144, 0.0], [0.0, 0.0, 56.0]], "symbols": "Rb Rb Ag O O Ag Ag O O Ag Rb Rb Rb Rb Ag O O Ag Ag O O Ag Rb Rb Rb Rb Ag O O Ag Ag O O Ag Rb Rb Rb Rb Ag O O Ag Ag O O Ag Rb Rb Rb Rb Ag O O Ag Ag O O Ag Rb Rb Rb Rb Ag O O Ag Ag O O Ag Rb Rb Rb Rb Ag O O Ag Ag O O Ag Rb Rb Rb Rb Ag O O Ag Ag O O Ag Rb Rb Rb Rb Ag O O Ag Ag O O Ag Rb Rb Ge Te Ge Te Ge Te Ge Te Ge Te Ge Te Ge Te Ge Te Ge Te Ge Te Ge Te Ge Te Ge Te Ge Te Ge Te Ge Te Ge Te Ge Te Ge Te Ge Te Ge Te Ge Te Ge Te Ge Te Ge Te Ge Te Ge Te Ge Te Ge Te Ge Te Ge Te Ge Te Ge Te Ge Te Ge Te Ge Te Ge Te Ge Te Ge Te Ge Te Ge Te Ge Te Ge Te Ge Te Ge Te Ge Te Ge Te Ge Te Ge Te Ge Te Ge Te Ge Te Ge Te Ge Te Ge Te Ge Te", "substrate_atoms": 108, "positions_from_the_learned_potential_A": [[0.0, 16.39, 6.58], [2.88, 18.85, 6.59], [2.88, 14.1, 6.89], [2.87, 16.15, 6.92], [0.01, 19.09, 6.91], [0.01, 19.08, 8.96], [2.87, 16.17, 8.96], [0.0, 19.1, 11.01], [2.87, 16.14, 11.01], [2.87, 14.1, 11.02], [2.87, 18.94, 11.17], [-0.0, 16.3, 11.17], [2.87, 16.3, 13.8], [0.0, 18.94, 13.8], [0.0, 14.1, 13.95], [0.0, 16.14, 13.96], [2.87, 19.1, 13.96], [2.87, 19.09, 16.01], [0.0, 16.15, 16.01], [2.87, 19.1, 18.06], [0.0, 16.14, 18.06], [0.0, 14.1, 18.07], [0.0, 18.94, 18.22], [2.87, 16.3, 18.22], [0.0, 16.3, 20.85], [2.87, 18.94, 20.85], [2.88, 14.1, 20.97], [2.88, 16.15, 20.98], [-0.0, 19.1, 20.99], [-0.02, 19.12, 23.04], [2.8, 16.15, 23.03], [-0.04, 19.1, 25.08], [2.73, 16.15, 25.06], [2.74, 14.11, 25.19], [2.82, 18.83, 25.38], [-0.13, 16.38, 25.43], [0.0, 2.29, 6.58], [2.88, 4.75, 6.59], [0.0, 21.14, 6.89], [2.87, 2.05, 6.92], [0.01, 4.99, 6.91], [0.01, 4.98, 8.96], [2.87, 2.07, 8.96], [0.0, 5.0, 11.01], [2.87, 2.05, 11.01], [2.87, 0.0, 11.02], [2.87, 4.84, 11.17], [-0.0, 2.21, 11.17], [2.87, 2.21, 13.8], [-0.0, 4.84, 13.8], [0.0, 0.0, 13.95], [-0.0, 2.05, 13.96], [2.87, 5.0, 13.96], [2.87, 4.99, 16.01], [-0.0, 2.06, 16.01], [2.87, 5.0, 18.06], [-0.0, 2.05, 18.06], [0.0, 0.0, 18.07], [0.0, 4.84, 18.22], [2.87, 2.21, 18.22], [0.0, 2.21, 20.85], [2.87, 4.84, 20.85], [0.0, 21.14, 20.97], [2.87, 2.04, 20.99], [0.0, 5.0, 20.97], [0.01, 5.01, 23.03], [2.91, 2.01, 23.04], [0.04, 5.0, 25.06], [2.96, 2.01, 25.07], [0.07, 21.13, 25.22], [2.93, 4.73, 25.41], [0.08, 2.3, 25.39], [2.88, 9.34, 6.58], [0.01, 11.8, 6.59], [0.0, 7.05, 6.89], [0.0, 9.1, 6.92], [2.88, 12.04, 6.91], [2.88, 12.03, 8.96], [0.0, 9.12, 8.96], [2.87, 12.05, 11.01], [0.0, 9.09, 11.01], [0.0, 7.05, 11.02], [0.0, 11.89, 11.17], [2.87, 9.26, 11.17], [-0.0, 9.26, 13.8], [2.87, 11.89, 13.8], [2.87, 7.05, 13.95], [2.87, 9.09, 13.96], [-0.0, 12.05, 13.96], [-0.0, 12.04, 16.01], [2.87, 9.1, 16.01], [-0.0, 12.05, 18.06], [2.87, 9.09, 18.06], [2.87, 7.05, 18.07], [2.87, 11.89, 18.22], [-0.0, 9.26, 18.22], [2.87, 9.26, 20.85], [0.0, 11.89, 20.85], [0.0, 7.05, 20.97], [0.0, 9.09, 20.98], [2.88, 12.06, 20.98], [2.83, 12.08, 23.03], [-0.03, 9.09, 23.03], [2.77, 12.07, 25.06], [-0.08, 9.09, 25.06], [-0.02, 7.05, 25.16], [-0.11, 11.83, 25.33], [2.78, 9.38, 25.39], [1.2, 11.73, 49.22], [4.12, 11.43, 49.42], [4.09, 11.66, 46.55], [1.26, 11.46, 46.44], [1.24, 11.56, 43.43], [4.11, 11.56, 43.43], [4.11, 11.56, 40.44], [1.24, 11.56, 40.44], [1.24, 11.56, 37.45], [4.11, 11.56, 37.45], [4.11, 11.56, 34.46], [1.24, 11.56, 34.46], [1.2, 11.67, 31.43], [4.14, 11.47, 31.44], [4.02, 11.71, 28.67], [1.3, 11.43, 28.57], [1.2, 17.78, 49.22], [-1.62, 17.47, 49.42], [-1.66, 17.7, 46.55], [1.26, 17.5, 46.44], [1.24, 17.61, 43.43], [-1.63, 17.61, 43.43], [-1.63, 17.61, 40.44], [1.24, 17.61, 40.44], [1.24, 17.61, 37.45], [-1.63, 17.61, 37.45], [-1.63, 17.61, 34.46], [1.24, 17.61, 34.46], [1.22, 17.77, 31.44], [-1.6, 17.51, 31.44], [-1.68, 17.78, 28.7], [1.3, 17.53, 28.56], [-1.67, 14.76, 49.22], [1.25, 14.45, 49.42], [1.22, 14.68, 46.55], [-1.62, 14.48, 46.44], [-1.63, 14.58, 43.43], [1.24, 14.58, 43.43], [1.24, 14.58, 40.44], [-1.63, 14.58, 40.44], [-1.63, 14.58, 37.45], [1.24, 14.58, 37.45], [1.24, 14.58, 34.46], [-1.63, 14.58, 34.46], [-1.6, 14.67, 31.35], [1.26, 14.49, 31.42], [1.33, 14.77, 28.62], [-1.64, 14.46, 28.46], [4.08, 2.67, 49.22], [1.25, 2.37, 49.42], [1.22, 2.59, 46.55], [4.13, 2.4, 46.44], [4.11, 2.5, 43.43], [1.24, 2.5, 43.43], [1.24, 2.5, 40.44], [4.11, 2.5, 40.44], [4.11, 2.5, 37.45], [1.24, 2.5, 37.45], [1.24, 2.5, 34.46], [4.11, 2.5, 34.46], [4.07, 2.5, 31.37], [1.17, 2.41, 31.47], [1.19, 2.69, 28.74], [3.9, 2.38, 28.48], [-1.67, 20.8, 49.22], [1.25, 20.49, 49.42], [1.22, 20.72, 46.55], [-1.62, 20.52, 46.44], [-1.63, 20.63, 43.43], [1.24, 20.63, 43.43], [1.24, 20.63, 40.44], [-1.63, 20.63, 40.44], [-1.63, 20.63, 37.45], [1.24, 20.63, 37.45], [1.24, 20.63, 34.46], [-1.63, 20.63, 34.46], [-1.71, 20.72, 31.44], [1.23, 20.55, 31.5], [0.8, 20.86, 27.77], [-1.76, 20.54, 28.54], [4.08, 8.71, 49.22], [1.25, 8.41, 49.42], [1.22, 8.64, 46.55], [4.13, 8.44, 46.44], [4.11, 8.54, 43.43], [1.24, 8.54, 43.43], [1.24, 8.54, 40.44], [4.11, 8.54, 40.44], [4.11, 8.54, 37.45], [1.24, 8.54, 37.45], [1.24, 8.54, 34.46], [4.11, 8.54, 34.46], [4.08, 8.62, 31.41], [1.28, 8.44, 31.45], [1.2, 8.68, 28.67], [4.22, 8.43, 28.55], [1.2, 5.69, 49.22], [4.12, 5.39, 49.42], [4.09, 5.61, 46.55], [1.26, 5.42, 46.44], [1.24, 5.52, 43.43], [4.11, 5.52, 43.43], [4.11, 5.52, 40.44], [1.24, 5.52, 40.44], [1.24, 5.52, 37.45], [4.11, 5.52, 37.45], [4.11, 5.52, 34.46], [1.24, 5.52, 34.46], [1.27, 5.62, 31.41], [4.09, 5.4, 31.44], [4.21, 5.69, 28.68], [1.19, 5.42, 28.55]], "relaxed_positions_A": [[0.0, 16.39, 6.58], [2.88, 18.85, 6.59], [2.88, 14.1, 6.89], [2.87, 16.15, 6.92], [0.01, 19.09, 6.91], [0.01, 19.08, 8.96], [2.87, 16.17, 8.96], [0.0, 19.1, 11.01], [2.87, 16.14, 11.01], [2.87, 14.1, 11.02], [2.87, 18.94, 11.17], [0.0, 16.3, 11.17], [2.87, 16.3, 13.8], [0.0, 18.94, 13.8], [0.0, 14.1, 13.95], [0.0, 16.14, 13.96], [2.87, 19.1, 13.96], [2.87, 19.09, 16.01], [0.0, 16.15, 16.01], [2.87, 19.1, 18.06], [0.0, 16.14, 18.06], [0.0, 14.1, 18.07], [0.0, 18.94, 18.22], [2.87, 16.3, 18.22], [0.0, 16.3, 20.85], [2.87, 18.94, 20.85], [2.88, 14.11, 20.99], [2.88, 16.16, 21.01], [-0.0, 19.1, 21.02], [-0.03, 19.12, 23.06], [2.79, 16.14, 23.05], [-0.07, 19.1, 25.09], [2.7, 16.17, 25.09], [2.7, 14.13, 25.2], [2.8, 18.83, 25.34], [-0.15, 16.36, 25.35], [0.0, 2.29, 6.58], [2.88, 4.75, 6.59], [0.0, 21.14, 6.89], [2.87, 2.05, 6.92], [0.01, 4.99, 6.91], [0.01, 4.98, 8.96], [2.87, 2.07, 8.96], [0.0, 5.0, 11.01], [2.87, 2.05, 11.01], [2.87, 0.0, 11.02], [2.87, 4.84, 11.17], [0.0, 2.21, 11.17], [2.87, 2.21, 13.8], [0.0, 4.84, 13.8], [0.0, 0.0, 13.95], [0.0, 2.05, 13.96], [2.87, 5.0, 13.96], [2.87, 4.99, 16.01], [0.0, 2.06, 16.01], [2.87, 5.0, 18.06], [0.0, 2.05, 18.06], [0.0, 0.0, 18.07], [0.0, 4.84, 18.22], [2.87, 2.21, 18.22], [0.0, 2.21, 20.85], [2.87, 4.84, 20.85], [-0.0, 21.14, 20.99], [2.87, 2.04, 21.02], [0.0, 4.99, 21.0], [0.02, 5.01, 23.05], [2.91, 2.0, 23.06], [0.04, 5.0, 25.08], [2.96, 2.0, 25.1], [0.06, 21.13, 25.22], [2.93, 4.76, 25.33], [0.08, 2.31, 25.31], [2.88, 9.34, 6.58], [0.01, 11.8, 6.59], [0.0, 7.05, 6.89], [0.0, 9.1, 6.92], [2.88, 12.04, 6.91], [2.88, 12.03, 8.96], [0.0, 9.12, 8.96], [2.87, 12.05, 11.01], [0.0, 9.09, 11.01], [0.0, 7.05, 11.02], [0.0, 11.89, 11.17], [2.87, 9.26, 11.17], [0.0, 9.26, 13.8], [2.87, 11.89, 13.8], [2.87, 7.05, 13.95], [2.87, 9.09, 13.96], [0.0, 12.05, 13.96], [0.0, 12.04, 16.01], [2.87, 9.1, 16.01], [0.0, 12.05, 18.06], [2.87, 9.09, 18.06], [2.87, 7.05, 18.07], [2.87, 11.89, 18.22], [0.0, 9.26, 18.22], [2.87, 9.26, 20.85], [0.0, 11.89, 20.85], [-0.0, 7.04, 20.98], [-0.0, 9.09, 21.0], [2.87, 12.07, 21.01], [2.82, 12.1, 23.06], [-0.02, 9.07, 23.05], [2.76, 12.09, 25.1], [-0.05, 9.1, 25.09], [-0.0, 7.05, 25.17], [-0.11, 11.84, 25.24], [2.81, 9.39, 25.31], [1.22, 11.65, 49.18], [4.14, 11.35, 49.38], [4.1, 11.57, 46.51], [1.27, 11.38, 46.4], [1.25, 11.48, 43.4], [4.13, 11.48, 43.4], [4.13, 11.48, 40.41], [1.25, 11.48, 40.41], [1.25, 11.48, 37.42], [4.13, 11.48, 37.42], [4.13, 11.48, 34.42], [1.25, 11.48, 34.42], [1.23, 11.67, 31.35], [4.13, 11.45, 31.4], [4.03, 11.71, 28.63], [1.26, 11.43, 28.51], [1.22, 17.69, 49.18], [-1.61, 17.39, 49.38], [-1.64, 17.62, 46.51], [1.27, 17.42, 46.4], [1.25, 17.52, 43.4], [-1.62, 17.52, 43.4], [-1.62, 17.52, 40.41], [1.25, 17.52, 40.41], [1.25, 17.52, 37.42], [-1.62, 17.52, 37.42], [-1.62, 17.52, 34.42], [1.25, 17.52, 34.42], [1.25, 17.77, 31.39], [-1.59, 17.49, 31.42], [-1.62, 17.78, 28.67], [1.32, 17.53, 28.52], [-1.65, 14.67, 49.18], [1.27, 14.37, 49.38], [1.23, 14.6, 46.51], [-1.6, 14.4, 46.4], [-1.62, 14.5, 43.4], [1.25, 14.5, 43.4], [1.25, 14.5, 40.41], [-1.62, 14.5, 40.41], [-1.62, 14.5, 37.42], [1.25, 14.5, 37.42], [1.25, 14.5, 34.42], [-1.62, 14.5, 34.42], [-1.55, 14.67, 31.3], [1.29, 14.48, 31.35], [1.4, 14.76, 28.52], [-1.59, 14.45, 28.44], [4.09, 2.59, 49.18], [1.27, 2.29, 49.38], [1.23, 2.51, 46.51], [4.14, 2.32, 46.4], [4.13, 2.42, 43.4], [1.25, 2.42, 43.4], [1.25, 2.42, 40.41], [4.13, 2.42, 40.41], [4.13, 2.42, 37.42], [1.25, 2.42, 37.42], [1.25, 2.42, 34.42], [4.13, 2.42, 34.42], [4.11, 2.51, 31.31], [1.21, 2.4, 31.44], [1.23, 2.68, 28.7], [3.97, 2.39, 28.43], [-1.65, 20.72, 49.18], [1.27, 20.41, 49.38], [1.23, 20.64, 46.51], [-1.6, 20.44, 46.4], [-1.62, 20.54, 43.4], [1.25, 20.54, 43.4], [1.25, 20.54, 40.41], [-1.62, 20.54, 40.41], [-1.62, 20.54, 37.42], [1.25, 20.54, 37.42], [1.25, 20.54, 34.42], [-1.62, 20.54, 34.42], [-1.63, 20.71, 31.38], [1.24, 20.54, 31.45], [0.82, 20.89, 27.72], [-1.75, 20.54, 28.52], [4.09, 8.63, 49.18], [1.27, 8.33, 49.38], [1.23, 8.55, 46.51], [4.14, 8.36, 46.4], [4.13, 8.46, 43.4], [1.25, 8.46, 43.4], [1.25, 8.46, 40.41], [4.13, 8.46, 40.41], [4.13, 8.46, 37.42], [1.25, 8.46, 37.42], [1.25, 8.46, 34.42], [4.13, 8.46, 34.42], [4.11, 8.62, 31.34], [1.27, 8.44, 31.41], [1.19, 8.68, 28.62], [4.18, 8.42, 28.51], [1.22, 5.61, 49.18], [4.14, 5.31, 49.38], [4.1, 5.53, 46.51], [1.27, 5.34, 46.4], [1.25, 5.44, 43.4], [4.13, 5.44, 43.4], [4.13, 5.44, 40.41], [1.25, 5.44, 40.41], [1.25, 5.44, 37.42], [4.13, 5.44, 37.42], [4.13, 5.44, 34.42], [1.25, 5.44, 34.42], [1.31, 5.62, 31.35], [4.14, 5.38, 31.4], [4.24, 5.68, 28.63], [1.24, 5.42, 28.52]], "largest_force_eV_per_A": 0.014}, "run_times": ["structure search with the learned potential PET-MAD and D3 (220 atoms): 345 s on 16 vCPUs (AMD EPYC).", "r²SCAN+rVV10 potentials and edges of a bulk crystal in our DFT code, 2 runs (2 to 12 atoms): 3 to 6 s each on 16 vCPUs (AMD EPYC).", "HSE06 band edges of a bulk crystal in our DFT code, 2 runs (2 to 12 atoms): 5 to 18 s each on 16 vCPUs (AMD EPYC).", "r²SCAN+rVV10 relaxation of a slab in our DFT code (220 atoms): 2,360 s on 60 vCPUs (AMD EPYC).", "r²SCAN+rVV10 single point of a slab in our DFT code (220 atoms): 707 s on 60 vCPUs (Intel Xeon).", "r²SCAN+rVV10 relaxation of a slab in our DFT code, 2 runs (108 to 112 atoms): 348 to 361 s each on 16 vCPUs (AMD EPYC, Intel Xeon).", "r²SCAN+rVV10 single point of a slab in our DFT code, 2 runs (108 to 112 atoms): 126 to 133 s each on 16 vCPUs (AMD EPYC)."]}